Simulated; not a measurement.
{"property": "how strain changes a point defect's energies", "host": "bixbyite Sc2O3", "formula": "Sc2O3", "defect": "Al on a site of Sc paired with an interstitial H", "symbol": "Al_Sc–H_i", "method": "Plane-wave PAW DFT, in a supercell of 160 sites with one k-point away from Γ, Gaussian smearing of 0.01 eV and no symmetry, at 0 K and without vibrations, dispersion or spin–orbit coupling. Each charge starts from its own lowest site, structure and spin, which a search of many sites, rebonded shapes and random moves had found in r²SCAN and HSE06, without strain and with an older build. HSE06 relaxed the atoms to 0.005 eV/Å without strain, and to 0.01 at each strain of the series. DD-r²SCAN and r²SCAN each moved the atoms again, without strain. Each method has its own lattice and elastic constants, and its cutoff's middle is 510 eV in HSE06, 570 eV in DD-r²SCAN and 570 eV in r²SCAN. DD-r²SCAN is a dielectric-dependent global hybrid on r²SCAN, whose 23.5% of exact exchange is the inverse of r²SCAN's optical permittivity. Each relaxed cell was searched for lower electronic states. A strained one starts from the unstrained structure and magnetic order, so another form may come lower under strain. Dipoles come from the stress less the perfect supercell's, averaged over the defect's own symmetry. Charged formation energies have Kumagai and Oba's correction, with r²SCAN's static permittivity and its slope in the strain. Their dipoles take the band edge's own slope, in place of the program's estimated offset.", "known_error": "Against measurements, and as a share of their mean size, HSE06 missed the volumes of 12 dopants in Si, Ge, GaAs and diamond by 20% on average, the pressure shifts of 16 levels in Si, Ge, GaAs and InP by 19%, and the traceless dipoles of 6 defects in Si and diamond by 26%, with every clear sign right. Most of those levels' shifts are largely the band's own. No other host was checked, and so no oxide or nitride.", "definitions": "Strain and stress are positive in tension. The conventional cell's a lies along x and its b in the plane of x and y, and tensors are listed as xx, yy, zz, yz, xz and xy. The elastic dipole is minus the formation energy's slope in the strain, with the atoms' chemical potentials fixed. The relaxation volume is that energy's slope in the pressure, where 1 Å³ is 6.24 meV/GPa. It's the crystal's change of volume at a fixed number of sites. An atom's listed neighbours are only its nearest, and may leave out bonds that are over about a tenth longer. A charged defect's values depend on where its electrons go, and have the Fermi level tied to the valence band's top unless they name the conduction band. Where a strain splits either edge, dipoles and slopes take its mean, while the series takes the highest valence state and the lowest conduction one. Under biaxial strain the crystal is a film on the named plane with a free face, and under uniaxial stress a bar along the named direction with free sides, both by linear elasticity. Slopes are for the printed orientation under each equivalent plane or direction. The series takes at each sign the one that lowers the energy most, as if the defect could turn. The values hold only for the printed form and its copies under the host's symmetry. Any form on an unlike site or along an unlike bond wasn't strained, though it can lie close in energy and have slopes of the other sign.", "notes": ["By the search it can also take the charge -1, at which it wasn't strained."], "host_crystal": {"space_group": "Ia-3", "a_b_c_Å": {"HSE06": [9.825, 9.825, 9.825], "DD-r²SCAN": [9.799, 9.799, 9.799], "r²SCAN": [9.834, 9.834, 9.834]}, "volume_per_atom_Å3": {"HSE06": 11.85, "DD-r²SCAN": 11.76, "r²SCAN": 11.89}, "bulk_modulus_GPa": {"HSE06": 182, "DD-r²SCAN": 192, "r²SCAN": 182}, "elastic_constants_in_HSE06_GPa": {"C11": 292, "C12": 128, "C44": 95}, "band_gap_eV": {"HSE06": 5.71, "DD-r²SCAN": 6.73, "r²SCAN": 4.44}, "gap_under_pressure_meV_per_GPa": {"HSE06": 8.1, "DD-r²SCAN": 8.1, "r²SCAN": 8.3}, "dipole_to_add_per_unit_charge_for_the_conduction_band_in_HSE06_eV": [1.5, 1.5, 1.5, 0.0, 0.0, 0.0]}, "states": [{"charge": 1, "net_spin_μB": 0, "structure_in_HSE06": {"point_group_within_0.1_Å": "1", "in_words": "One Al has 6 O at 1.89 to 2.08 Å, and lies on a site of Sc, which in the perfect crystal has 6 neighbours at a mean 2.12 Å. One H lies between the sites, with 1 O at 0.98 Å.", "nearest_atoms_Å": ["Al 1.10 0.07 0.45", "H -1.10 -0.07 -0.45", "O -0.40 -0.67 -0.79", "O 2.33 0.88 1.63", "O 2.19 -1.25 -0.47", "O -0.22 1.32 1.20", "O 1.84 1.28 -0.91", "O 0.20 -1.21 1.67"]}, "Bader_charges_and_volumes_in_HSE06": "Al +2.58 e and 3.4 Å³; H +0.61 e and 1.4 Å³; the perfect host's O -1.43 e and 14.1 Å³; the perfect host's Sc +2.14 e and 8.4 Å³", "elastic_dipole_eV": {"HSE06": [-7.8, -7.1, -4.6, -1.1, 1.7, 0.3], "DD-r²SCAN": [-8.5, -7.7, -5.3, -1.1, 1.8, 0.3], "r²SCAN": [-7.8, -7.1, -4.6, -1.0, 1.5, 0.5]}, "relaxation_volume_Å3": {"HSE06": -5.7, "DD-r²SCAN": -6.0, "r²SCAN": -5.7}, "relaxation_volume_with_the_Fermi_level_at_the_conduction_band_Å3": {"HSE06": -4.4, "DD-r²SCAN": -4.7, "r²SCAN": -4.4}, "slopes_of_the_formation_energy": {"meV_per_%_of_biaxial_strain": {"(0 0 1)": {"HSE06": 109, "DD-r²SCAN": 114, "r²SCAN": 107}, "(0 1 0)": {"HSE06": 62, "DD-r²SCAN": 69, "r²SCAN": 60}, "(1 0 0)": {"HSE06": 48, "DD-r²SCAN": 54, "r²SCAN": 47}}, "meV_per_%_of_strain_under_uniaxial_stress": {"[1 1 0]": {"HSE06": 38, "DD-r²SCAN": 40, "r²SCAN": 35}, "[1 -1 0]": {"HSE06": 45, "DD-r²SCAN": 48, "r²SCAN": 47}, "[1 0 -1]": {"HSE06": 44, "DD-r²SCAN": 48, "r²SCAN": 42}, "[1 0 1]": {"HSE06": 3, "DD-r²SCAN": 5, "r²SCAN": 4}, "[0 1 -1]": {"HSE06": 5, "DD-r²SCAN": 7, "r²SCAN": 5}, "[0 1 1]": {"HSE06": 32, "DD-r²SCAN": 35, "r²SCAN": 31}}}}], "agreement_of_the_methods": "Each of the defect's volumes and slopes has 3 methods. Of the 9 that aren't close to zero, they agree on every sign, and their range is a median 11% of the largest size.", "series_in_HSE06": {"hydrostatic_pressure": {"volume_change_%": [-1.5, 0.0, 1.5], "pressure_GPa": [2.83, 0.0, -2.64], "band_gap_eV": [5.734, 5.712, 5.69], "charge_+1": {"change_in_formation_energy_meV": [-101, 0, 94], "the_same_at_the_conduction_band_meV": [-79, 0, 71], "mean_distance_from_Al_to_its_6_nearest_O_Å": [1.96, 1.97, 1.98], "mean_distance_from_H_to_its_1_nearest_O_Å": [0.986, 0.985, 0.984]}}, "biaxial_strain_on_(0 0 1)_unless_another_is_named": {"strain_%": [-2.0, -1.0, 0.0, 1.0, 2.0], "stress_GPa": [-6.55, -3.17, 0.0, 2.97, 5.76], "volume_change_per_unit_strain": 1.13, "band_gap_eV": [5.673, 5.697, 5.712, 5.649, 5.582], "rise_of_the_valence_top_beyond_its_mean_slope_meV": [67, 31, 0, 46, 92], "charge_+1": {"plane": ["(0 0 1)", "(0 0 1)", null, "(1 0 0)", "(1 0 0)"], "change_in_formation_energy_meV": [-164, -82, 0, 93, 185], "the_same_at_the_conduction_band_meV": [-203, -97, 0, 30, 55], "mean_distance_from_Al_to_its_6_nearest_O_Å": [1.955, 1.962, 1.97, 1.978, 1.986], "mean_distance_from_H_to_its_1_nearest_O_Å": [0.993, 0.989, 0.985, 0.986, 0.987]}}, "uniaxial_stress_along_[1 1 0]_unless_another_is_named": {"strain_%": [-1.0, 0.0, 1.0], "stress_GPa": [-2.39, 0.0, 2.29], "volume_change_per_unit_strain": 0.43, "band_gap_eV": [5.704, 5.712, 5.688], "rise_of_the_valence_top_beyond_its_mean_slope_meV": [15, 0, 18], "charge_+1": {"direction": ["[1 -1 0]", null, "[1 0 1]"], "change_in_formation_energy_meV": [-32, 0, 18], "the_same_at_the_conduction_band_meV": [-40, 0, -6], "mean_distance_from_Al_to_its_6_nearest_O_Å": [1.967, 1.97, 1.974], "mean_distance_from_H_to_its_1_nearest_O_Å": [0.988, 0.985, 0.984]}}}, "run_times": ["HSE06 relaxation and search for lower states of the perfect supercell, in the DFT code (160 atoms): 33 s on one H200.", "HSE06 relaxation and search for lower states, in the DFT code (161 atoms): 36 s on one H100.", "HSE06 relaxations and searches for lower states under strain of the perfect supercell, in the DFT code, 5 runs (160 atoms): 64 to 115 s each on one H200.", "HSE06 relaxations and searches for lower states under strain, in the DFT code (161 atoms): 236 s on one H100.", "DD-r²SCAN relaxation and search for lower states of the perfect supercell, in the DFT code (160 atoms): 51 s on one H200.", "DD-r²SCAN relaxation and search for lower states, in the DFT code (161 atoms): 51 s on one H100.", "r²SCAN relaxation and search for lower states of the perfect supercell, in the DFT code (160 atoms): 311 s on 8 vCPUs (AMD EPYC).", "r²SCAN relaxation and search for lower states, in the DFT code (161 atoms): 431 s on 8 vCPUs (AMD EPYC 9755)."]}